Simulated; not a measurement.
{"formula": "La3IrSn3", "space_group": "C2/m", "property": "magnetic ground state among collinear orders", "method": {"name": "r²SCAN", "program": "dft", "known_error": "On metals with no moment on V to Ni or in an f shell in our tests, it told rightly whether a magnet has a net moment or is an antiferromagnet in 4 of 7, gave moments to 7 of 18 that have no magnetic order, and made weak magnets' moments several times too large. Its competing phases and elements may have used any of our builds. Put on one zero, their energies agreed within 0.13 meV per atom in nine of ten, but about one magnetic run in fifty ended in another state."}, "notes": ["The moments are spins alone, and a site's is that within a sphere whose radius is about 0.4 of its atom's shortest bond.", "A label such as La2 counts that element's sites, in the structure's order.", "The values with spin–orbit coupling rest on a further run, with no atom moved and the spins started along c. All the others leave it out.", "r²SCAN can give a metal moments that are too large, or that the real one lacks, and can choose the wrong order."], "caution": "Some of these results are doubtful; see the notes after them.", "values": {"magnetic_order": "antiferromagnetic", "kind_of_order_is_decided_in_this_method": false, "net_moment_μB_per_formula_unit": 0.0, "site_moments_μB": {"La2": [0.22, -0.22], "La3": [0.06, -0.06]}, "with_spin_orbit": {"sizes_of_spin_moments_μB": {"La": {"from": 0.01, "to": 0.22}}}, "without_it_on_the_same_k_points": {"sizes_of_spin_moments_μB": {"La": {"from": 0.01, "to": 0.22}}}, "list_of_orders": [{"order": "the ground state's order (spins opposed in all of the La2–La2 pairs at 12.60 Å)", "energy_meV_per_magnetic_atom": -2.4}, {"order": "parallel spins", "energy_meV_per_magnetic_atom": 0}, {"order": "no moments", "energy_meV_per_magnetic_atom": 54}]}, "structure": {"cell": {"a": 11.689, "b": 4.666, "c": 15.626, "beta": 109.56}, "sites": [["La", "4i", 0.0203, 0, 0.3843], ["La", "4i", 0.1025, 0, 0.9223], ["La", "4i", 0.2447, 0, 0.2447], ["Ir", "4i", 0.2482, 0, 0.617], ["Sn", "4i", 0.3403, 0, 0.4676], ["Sn", "4i", 0.3839, 0, 0.9224], ["Sn", "4i", 0.4641, 0, 0.7608]], "relaxed_in": "r²SCAN", "starting_structure": "a guess, made by putting other elements into a known structure and scaling its cell"}, "ground_state": {"method": "r²SCAN", "program": "dft", "energy_above_hull_meV_per_atom": 27}, "notes_on_the_results": {"notes": ["By their coarse meshes of k-points, the list's energies can be several meV off.", "The magnetic order is undecided, since the lowest states are too close to rank with confidence. One of them has a net moment of 0.9 μB per formula unit, and the values are for another. Spins are parallel out to 12.18 Å, and opposed in 1/5 of the La2–La2 pairs at 12.59 Å and in none at 12.81 Å. The spins form (001) layers 2.3 to 12.4 Å apart, two up and two down.", "This is the lowest state found from 13 collinear starts. The list's distances and energies, per magnetic atom, are from rougher runs with fewer k-points, on the structure relaxed from parallel spins. With the full k-points, and relaxed only where that promised a gain, this state lies 0.5 meV per magnetic atom below parallel spins. Relaxing this order promised next to no gain, so its structure is the one to which the parallel start relaxed. The atoms that count as magnetic here are 1/3 of the La."]}}